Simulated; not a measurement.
{"formula": "Sc7Ir2Se2", "space_group": "Imm2", "property": "Bader charges", "method": {"name": "r²SCAN, with Bader's analysis of the density", "program": "our DFT code", "known_error": "In our tests on over 100 crystals, our DFT code's and VASP's mean charges of an element differed by 0.01 e in the median, and by about 0.3 e at most, in perchlorates, where our DFT code's match a calculation with all the electrons."}, "notes": ["Sites are numbered by element in the order of the structure's list, and are given only where an element's atoms differ by 0.05 e or more.", "A Bader charge is not an oxidation state: in a salt it's usually smaller, and in an alloy it also counts how the atoms share the space.", "Our own script averages the atoms' charges, and gives any maximum of the density on a bond between two like atoms of a non-metal or metalloid to those atoms.", "Electrons between the atoms, as in an electride, count as an atom's unless the density has a maximum there.", "The values leave out spin–orbit coupling."], "structure": {"cell": {"a": 3.705, "b": 13.99, "c": 8.626}, "sites": [["Sc", "2a", 0, 0, 0], ["Sc", "4d", 0, 0.125, 0.4129], ["Sc", "4d", 0, 0.3163, 0.6334], ["Sc", "4d", 0, 0.3613, 0.2596], ["Ir", "4d", 0, 0.2357, 0.9358], ["Se", "2a", 0, 0, 0.6595], ["Se", "2b", 0, 0.5, 0.757]], "relaxed_in": "r²SCAN", "starting_structure": "a guess, made by putting other elements into another crystal's structure, and relaxing or resizing it with learned potentials"}, "values": {"mean_charges_e": {"Sc": 1.4, "Ir": -3.27, "Se": -1.63}, "charges_of_unlike_sites_e": {"Sc1": 1.05, "Sc2": 1.49, "Sc3": 1.41, "Sc4": 1.48, "Se1": -1.6, "Se2": -1.67}, "mean_basin_volumes_Å3": {"Sc": 12.9, "Ir": 37.1, "Se": 29.5}}, "ground_state": {"method": "r²SCAN", "program": "our DFT code", "energy_above_hull_meV_per_atom": 0, "magnetic_order": "none"}, "run_times": {"this_property": ["Our DFT code, r²SCAN single point with Bader charges (11 atoms, 432 k-points): 67 s on 4 vCPUs (AMD EPYC)."]}}